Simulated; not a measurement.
{"formula": "LaMoO4F", "space_group": "P2_1/c", "property": "elastic stiffness", "method": {"name": "r²SCAN, from the stresses under strains of about 1% with the atoms relaxed, at 0 K", "program": "dft", "known_error": "In our tests of r²SCAN on semiconductors and insulators without moments, the bulk modulus was typically 6% from the measured one (167 crystals), and the shear modulus 4%, mostly too high (57)."}, "notes": ["The constants are the independent ones, in Voigt's notation, with x along a and y in the plane of a and b.", "The first three moduli are a polycrystal's, as Hill's means of Reuss's and Voigt's bounds, and they give the sound speeds and the Debye temperature. The hydrostatic bulk modulus is a single crystal's, in the limit of zero pressure. The minimum conductivity is Cahill's estimate of what vibrations alone would carry in the same solid fully disordered, at high temperature, and isn't the crystal's.", "An elastically stable crystal can still have unstable vibrations.", "The remaining notes are on the crystal's structure and ground state.", "In a wide-gap oxide of Ti, V, Nb, Ta, Mo or W, the gap in r²SCAN is typically 0 to 15% below the measured edge of absorption, by our tests."], "structure": {"cell": {"a": 5.408, "b": 12.803, "c": 6.997, "beta": 112.05}, "sites": [["La", "4e", 0.137, 0.0567, 0.2985], ["Mo", "4e", 0.4235, 0.141, 0.8697], ["O", "4e", 0.2014, 0.0677, 0.9571], ["O", "4e", 0.2762, 0.6525, 0.4218], ["O", "4e", 0.3085, 0.2325, 0.29], ["O", "4e", 0.4874, 0.0692, 0.6716], ["F", "4e", 0.0549, 0.598, 0.9619]], "relaxed_in": "r²SCAN", "starting_structure": "a guess, made by putting other elements into another crystal's structure, and relaxing or resizing it with learned potentials"}, "values": {"bulk_modulus_GPa": 70.4, "shear_modulus_GPa": 26.0, "young_modulus_GPa": 69.6, "poisson_ratio": 0.34, "elastically_stable": true, "elastic_constants_GPa": {"C11": 101, "C12": 58.5, "C13": 53.5, "C22": 108, "C23": 43.3, "C33": 119, "C44": 19.0, "C55": 34.1, "C66": 25.4, "C15": -6.2, "C25": 1.8, "C35": -12.1, "C46": 3.4}, "density_g_per_cm3": 4.7, "hydrostatic_bulk_modulus_GPa": 70.0, "bulk_modulus_bounds_GPa": [70.0, 70.9], "shear_modulus_bounds_GPa": [24.9, 27.2], "universal_anisotropy_index": 0.47, "bulk_over_shear_modulus": 2.7, "young_moduli_along_x_y_z_GPa": [59.9, 71.0, 85.5], "linear_compressibilities_along_x_y_z_per_TPa": [4.78, 4.72, 4.79], "longitudinal_sound_speed_km_per_s": 4.73, "transverse_sound_speed_km_per_s": 2.35, "mean_sound_speed_km_per_s": 2.64, "debye_temperature_K": 312, "minimum_lattice_thermal_conductivity_W_per_m_K": 0.83}, "ground_state": {"method": "r²SCAN", "program": "dft", "energy_above_hull_meV_per_atom": 9, "magnetic_order": "none"}, "run_times": {"this_property": ["r²SCAN relaxation in a fixed cell for the elastic constants, 9 runs (28 atoms, 48 k-points): from 25 s (2 steps) to 66 s (6 steps) on 16 vCPUs (Intel Xeon), summing to 8.1 min."]}}